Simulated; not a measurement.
{"material": "Fm-3m CeO₂(111) on C2/c Bi₂Ti₄O₁₁(201)", "family": "junctions of semiconductors and insulators", "design": {"substrate": "Bi2Ti4O11", "film": "CeO2", "fit": 1}, "method": "One abrupt interface between two stoichiometric slabs in vacuum, at 0 K, with the film strained to the substrate. Indices are on the axes of each space group's standard setting. Each crystal was relaxed beforehand in r²SCAN+rVV10 in VASP. The learned potential PET-MAD ranked its faces and endings, and with D3 chose the arrangement, and but for magnetic metals and some other magnets set the film's thinning and inner displacements and each slab's far face, which DFT holds as they are. r²SCAN+rVV10 in our DFT code (PAW, 480 eV, dipole correction) relaxed up to 6 Å on each side of the interface, and the same atoms of each slab alone, for up to three pairs of endings. The values are those of the pair with the highest work of separation less the cost of its two cuts, which is the potential's less what the bare slabs gain in DFT. Band edges are those of the unstrained bulk crystals in HSE06, plus any spin–orbit shift from r²SCAN in VASP, lined up by the atoms' potentials in each slab's middle, and followed to the interface along any field there.", "check_against_measurements": {"summary": "The valence offsets were compared with published measurements on 103 pairs, whatever face was measured, and the conduction offsets on 40, many of them derived from measured gaps. They were 0.91 and 0.93 eV off (root mean square). Half of the valence offsets were within 0.38 eV, but 19 missed by over 1 eV, and the worst by 3.9 eV. Sorted afterwards, those with a face that is said to be made neutral by a partly filled plane, or with a warning of a field, did no better than predicting no change, and those with a gap of over 6 eV were about 1.2 eV off. The work and the dipole are unchecked. About a fifth of the library was added after this comparison: most of its magnets, ordered alloys and semimetals, every crystal of over 24 atoms, and those with Pr, Nd or a noble gas.", "properties": {"valence offset": {"bar": "missed, with a mean error in a change of 0.92 eV, against a bar of 0.35 and 1.76 for predicting no change", "least_change_taken_as_resolved": "0.95 eV"}, "conduction offset": {"bar": "missed, with a mean error in a change of 0.70 eV, against a bar of 0.35 and 1.42 for predicting no change", "least_change_taken_as_resolved": "0.95 eV"}}}, "known_limit": "Our DFT code often warns that a k-mesh, which is shifted off Γ, lacks the crystal's symmetry. For 107 bulk crystals with that warning, the HSE06 gaps were within 0.1 eV of VASP's. Its effect on the slabs is untested.", "warnings": ["Only those faces of Bi₂Ti₄O₁₁ that have small cells were tried, so it may have one of lower energy.", "Nothing tests how far the two crystals would react in time, or whether this interface could be grown. Other faces, endings or oxygen contents can give very different values."], "substrate": {"formula": "Bi2Ti4O11", "space_group": "C2/c", "lattice_lengths_A": [14.6, 3.801, 14.941], "face": "(201)", "cells_in_the_ending": 1, "outer_planes_before_relaxing": "O, O₂ at 0.5 Å, BiTiO₂ at 1.0 Å, Ti₂O₂ at 1.5 Å", "on_the_relaxed_bare_face": "each element's outermost atom lies at a depth of 0.0 Å for O, 0.8 Å for Bi and 1.2 Å for Ti", "hse06_gap_eV": 3.56, "r2scan_rvv10_gap_without_spin_orbit_coupling_eV": 2.52, "spin_orbit_coupling_included": true, "bare_ionisation_energy_eV": 8.03, "bare_electron_affinity_eV": 4.47}, "film": {"formula": "CeO2", "space_group": "Fm-3m", "lattice_lengths_A": [5.422, 5.422, 5.422], "face": "(111)", "cells_in_the_ending": 1, "outer_planes_before_relaxing": "O, Ce at 0.8 Å, O at 1.6 Å", "on_the_relaxed_bare_face": "each element's outermost atom lies at a depth of 0.0 Å for O and 0.8 Å for Ce", "note": "The lattice lengths are the unstrained crystal's, and the bare levels the strained film's.", "hse06_gap_eV": 3.48, "r2scan_rvv10_gap_without_spin_orbit_coupling_eV": 2.23, "spin_orbit_coupling_included": true, "bare_ionisation_energy_eV": 7.22, "bare_electron_affinity_eV": 3.74}, "fit": "5 cells of CeO₂(111) on 1 of Bi₂Ti₄O₁₁(201), with [10-1] along [010], in 64.5 Å² and 192 atoms; the film is strained by +2.3% and −0.9% in the plane and −0.5% along its normal", "values": {"valence_offset_eV": 0.06, "conduction_offset_eV": -0.01, "work_of_separation_J_per_m2": 1.07, "shortest_distance_across_A": 1.92, "interface_dipole_eV": -0.75, "alignment": "between types I and II, as the two conduction edges are nearly level"}, "standard_errors": {}, "definitions": {"valence_offset_eV": "The film's valence edge less the substrate's.", "conduction_offset_eV": "The film's conduction edge less the substrate's.", "work_of_separation_J_per_m2": "The energy to part the interface into two relaxed slabs, with the film still strained.", "shortest_distance_across_A": "The shortest distance between an atom of the substrate and one of the film.", "interface_dipole_eV": "How far joining raises the film's levels against the substrate's, from where a common vacuum level puts them."}, "search": ["the learned potential PET-MAD, with D3's dispersion, relaxed 32 placings, and has a work of separation of 1.15 J/m² for this one", "Bi₂Ti₄O₁₁ ends, before relaxing and in one cell of its face, in O, O₂ at 0.5 Å, BiTiO₂ at 1.0 Å, Ti₂O₂ at 1.5 Å", "CeO₂ ends, before relaxing and in one cell of its face, in O, Ce at 0.8 Å, O at 1.6 Å"], "other_endings": [], "bonding": "shortest distance across 1.92 Å (O–Ti, the film's atom first); contacts within 1.17 times their covalent radii and 0.7 Å of both atoms' shortest: O–Ti 1.5 per nm² at 1.92 Å, O–Bi 1.5 per nm² at 2.29 Å, Ce–O 6.2 per nm² at 2.44–3.00 Å", "structure": {"cell_A": [[3.801, 0.0, 0.0], [-1.901, 16.979, 0.0], [0.0, 0.0, 50.4]], "symbols": "O O O Bi O Ti O Ti O Ti O Ti O Bi O O O O O O Bi O Ti O Ti O Ti O Ti O Bi O O O O O O Bi O Ti O Ti O Ti O Ti O Bi O O O O O O Bi O Ti O Ti O Ti O Ti O Bi O O O O O O Bi O Ti O Ti O Ti O Ti O Bi O O O O O O Bi O Ti O Ti O Ti O Ti O Bi O O O O Ce O O Ce O O Ce O O Ce O O Ce O O Ce O O Ce O O Ce O O Ce O O Ce O O Ce O O Ce O O Ce O O Ce O O Ce O O Ce O O Ce O O Ce O O Ce O O Ce O O Ce O O Ce O O Ce O O Ce O O Ce O O Ce O O Ce O O Ce O O Ce O O Ce O", "substrate_atoms": 102, "positions_from_the_learned_potential_A": [[1.04, 8.76, 6.62], [0.83, 5.46, 6.96], [2.95, 2.73, 7.18], [2.43, 6.8, 7.41], [0.97, 0.59, 7.51], [2.85, 1.05, 7.78], [0.97, 15.92, 7.71], [-0.93, 12.0, 8.36], [-0.94, 13.77, 7.85], [-0.93, 15.61, 8.09], [0.96, 11.68, 8.06], [0.95, 9.57, 8.11], [-0.94, 10.03, 8.26], [0.63, 3.94, 8.39], [1.06, 7.74, 8.9], [2.8, 5.23, 9.08], [2.86, 1.43, 9.52], [-0.94, 15.76, 9.87], [-0.92, 12.2, 10.21], [0.94, 9.73, 10.43], [1.09, 13.61, 10.92], [2.89, 7.49, 10.9], [1.03, 7.79, 10.81], [0.97, 5.8, 11.03], [2.85, 1.79, 11.31], [2.93, 3.57, 11.27], [2.86, 5.49, 11.23], [0.96, 1.39, 11.54], [-0.91, 16.43, 11.65], [0.96, 16.63, 11.69], [-0.57, 10.49, 11.73], [-1.0, 14.46, 12.07], [0.98, 11.99, 12.28], [0.95, 8.35, 12.65], [2.85, 5.59, 13.07], [2.82, 1.95, 13.44], [-0.9, 16.46, 13.65], [0.69, 3.31, 13.98], [0.94, 14.22, 14.06], [-0.98, 14.52, 14.08], [-0.96, 12.52, 14.22], [0.95, 8.49, 14.46], [0.86, 10.34, 14.46], [0.95, 12.19, 14.47], [2.84, 8.16, 14.71], [2.82, 6.17, 14.84], [0.94, 6.46, 14.86], [2.6, 0.4, 14.94], [2.9, 4.23, 15.28], [0.92, 1.76, 15.49], [-0.95, 15.09, 15.86], [0.95, 12.34, 16.27], [0.98, 8.7, 16.65], [2.8, 6.22, 16.86], [-0.69, 10.05, 17.19], [0.96, 3.99, 17.27], [2.88, 4.28, 17.29], [2.86, 2.29, 17.43], [-0.95, 15.24, 17.67], [1.04, 0.11, 17.67], [0.95, 1.96, 17.67], [0.96, 14.91, 17.91], [0.98, 12.92, 18.05], [-0.94, 13.21, 18.07], [1.21, 7.15, 18.15], [0.9, 10.98, 18.48], [-0.92, 8.5, 18.69], [2.85, 4.86, 19.07], [0.95, 2.11, 19.48], [-0.98, 15.44, 19.85], [0.94, 13.0, 20.04], [0.58, 16.93, 20.33], [-0.99, 10.79, 20.5], [0.91, 10.96, 20.44], [0.91, 9.08, 20.75], [2.82, 5.05, 20.89], [2.77, 6.91, 20.93], [2.81, 8.72, 21.11], [0.92, 4.7, 21.14], [0.87, 2.71, 21.28], [2.82, 3.01, 21.26], [-1.01, 13.77, 21.14], [0.99, 0.7, 21.65], [0.92, 15.24, 21.81], [0.88, 11.68, 22.23], [2.78, 8.97, 22.85], [2.79, 5.3, 23.16], [0.94, 2.63, 23.17], [1.08, 6.43, 23.91], [2.91, 0.43, 23.74], [1.0, 0.81, 23.84], [-0.91, 15.74, 23.93], [0.86, 11.87, 23.97], [0.96, 13.71, 24.14], [0.98, 15.43, 23.62], [-1.05, 11.59, 24.33], [2.73, 9.53, 24.77], [0.84, 10.0, 24.78], [2.75, 3.42, 24.52], [2.63, 7.7, 25.16], [0.97, 4.68, 25.15], [1.17, 1.5, 25.44], [0.73, 3.99, 43.78], [2.64, 2.92, 43.05], [0.74, 1.77, 42.25], [2.64, 2.93, 40.75], [0.74, 1.81, 39.96], [0.74, 4.07, 39.19], [0.74, 1.84, 37.64], [0.74, 4.1, 36.86], [2.64, 2.96, 36.08], [0.74, 4.1, 34.52], [2.64, 2.97, 33.75], [0.74, 1.83, 32.97], [2.65, 2.96, 31.4], [0.74, 1.85, 30.6], [0.76, 4.13, 29.88], [0.76, 1.87, 28.3], [0.81, 4.25, 27.58], [2.75, 3.23, 26.82], [2.64, 0.59, 43.78], [-1.16, 16.5, 43.05], [0.74, 15.35, 42.25], [-1.16, 16.52, 40.75], [0.74, 15.39, 39.96], [2.64, 0.68, 39.19], [0.74, 15.42, 37.64], [2.64, 0.7, 36.86], [-1.16, 16.55, 36.08], [2.64, 0.7, 34.52], [-1.17, 16.55, 33.75], [0.74, 15.42, 32.97], [-1.17, 16.57, 31.41], [0.71, 15.44, 30.64], [2.64, 0.7, 29.79], [0.65, 15.37, 28.36], [2.53, 0.72, 27.48], [-1.29, 16.41, 26.93], [-1.17, 14.18, 43.78], [0.74, 13.11, 43.05], [-1.16, 11.95, 42.25], [0.74, 13.12, 40.75], [-1.16, 11.99, 39.96], [-1.16, 14.26, 39.19], [-1.17, 12.02, 37.64], [-1.17, 14.29, 36.86], [0.74, 13.15, 36.08], [-1.17, 14.29, 34.52], [0.74, 13.15, 33.75], [-1.16, 12.02, 32.97], [0.72, 13.19, 31.45], [-1.17, 12.05, 30.68], [-1.21, 14.29, 29.88], [-1.16, 12.03, 28.37], [-1.22, 14.31, 27.57], [0.74, 13.09, 26.83], [0.73, 10.78, 43.78], [2.64, 9.71, 43.05], [0.74, 8.56, 42.25], [2.64, 9.72, 40.75], [0.74, 8.6, 39.96], [0.74, 10.86, 39.19], [0.74, 8.63, 37.64], [0.74, 10.89, 36.86], [2.64, 9.76, 36.08], [0.74, 10.89, 34.52], [2.64, 9.76, 33.75], [0.74, 8.62, 32.97], [2.64, 9.79, 31.44], [0.75, 8.68, 30.65], [0.74, 10.96, 29.92], [0.77, 8.81, 28.35], [0.76, 11.01, 27.59], [-1.1, 9.87, 26.67], [2.64, 7.39, 43.78], [0.74, 6.31, 43.05], [2.64, 5.16, 42.25], [0.74, 6.33, 40.75], [2.64, 5.2, 39.96], [2.64, 7.47, 39.19], [2.64, 5.23, 37.64], [2.64, 7.49, 36.86], [0.74, 6.36, 36.08], [2.64, 7.5, 34.52], [0.74, 6.36, 33.75], [2.64, 5.23, 32.97], [0.75, 6.39, 31.43], [2.65, 5.26, 30.67], [2.66, 7.56, 29.89], [2.67, 5.34, 28.4], [2.68, 7.56, 27.57], [0.76, 6.54, 27.01]], "relaxed_positions_A": [[1.04, 8.76, 6.62], [0.83, 5.46, 6.96], [2.95, 2.73, 7.18], [2.43, 6.8, 7.41], [0.97, 0.59, 7.51], [2.85, 1.05, 7.78], [0.97, 15.92, 7.71], [-0.93, 12.0, 8.36], [-0.94, 13.77, 7.85], [-0.93, 15.61, 8.09], [0.96, 11.68, 8.06], [0.95, 9.57, 8.11], [-0.94, 10.03, 8.26], [0.63, 3.94, 8.39], [1.06, 7.74, 8.9], [2.8, 5.23, 9.08], [2.86, 1.43, 9.52], [-0.94, 15.76, 9.87], [-0.92, 12.2, 10.21], [0.94, 9.73, 10.43], [1.09, 13.61, 10.92], [2.89, 7.49, 10.9], [1.03, 7.79, 10.81], [0.97, 5.8, 11.03], [2.85, 1.79, 11.31], [2.93, 3.57, 11.27], [2.86, 5.49, 11.23], [0.96, 1.39, 11.54], [-0.91, 16.43, 11.65], [0.96, 16.63, 11.69], [-0.57, 10.49, 11.73], [-1.0, 14.46, 12.07], [0.98, 11.99, 12.28], [0.95, 8.35, 12.65], [2.85, 5.59, 13.07], [2.82, 1.95, 13.44], [-0.9, 16.46, 13.65], [0.69, 3.31, 13.98], [0.94, 14.22, 14.06], [-0.98, 14.52, 14.08], [-0.96, 12.52, 14.22], [0.95, 8.49, 14.46], [0.86, 10.34, 14.46], [0.95, 12.19, 14.47], [2.84, 8.16, 14.71], [2.82, 6.17, 14.84], [0.94, 6.46, 14.86], [2.6, 0.4, 14.94], [2.9, 4.23, 15.28], [0.92, 1.76, 15.49], [-0.95, 15.09, 15.86], [0.95, 12.34, 16.27], [0.98, 8.7, 16.65], [2.8, 6.22, 16.86], [-0.69, 10.05, 17.19], [0.96, 3.99, 17.27], [2.88, 4.28, 17.29], [2.86, 2.29, 17.43], [-0.95, 15.24, 17.67], [1.04, 0.11, 17.67], [0.95, 1.96, 17.67], [0.96, 14.91, 17.91], [0.98, 12.92, 18.05], [-0.94, 13.21, 18.07], [1.21, 7.15, 18.15], [0.9, 10.98, 18.48], [-0.92, 8.5, 18.69], [2.85, 4.86, 19.07], [0.95, 2.11, 19.48], [-0.98, 15.44, 19.85], [0.95, 12.99, 20.04], [0.59, 16.93, 20.32], [-1.0, 10.78, 20.49], [0.9, 10.95, 20.46], [0.91, 9.08, 20.76], [2.83, 5.05, 20.9], [2.76, 6.9, 20.92], [2.81, 8.72, 21.11], [0.92, 4.7, 21.14], [0.88, 2.71, 21.29], [2.83, 3.01, 21.27], [-1.03, 13.77, 21.14], [1.0, 0.69, 21.65], [0.93, 15.23, 21.81], [0.88, 11.69, 22.22], [2.78, 8.96, 22.85], [2.79, 5.32, 23.15], [0.94, 2.62, 23.17], [1.09, 6.44, 23.92], [2.91, 0.42, 23.76], [1.0, 0.81, 23.85], [-0.91, 15.73, 23.91], [0.86, 11.86, 23.98], [0.96, 13.71, 24.13], [0.97, 15.43, 23.63], [-1.05, 11.58, 24.34], [2.73, 9.52, 24.79], [0.83, 10.01, 24.79], [2.75, 3.43, 24.53], [2.63, 7.69, 25.17], [0.97, 4.69, 25.15], [1.16, 1.49, 25.45], [0.74, 3.98, 43.83], [2.64, 2.91, 43.1], [0.74, 1.76, 42.3], [2.64, 2.93, 40.8], [0.74, 1.8, 40.01], [0.74, 4.07, 39.24], [0.74, 1.83, 37.69], [0.74, 4.09, 36.91], [2.64, 2.96, 36.13], [0.74, 4.1, 34.57], [2.64, 2.96, 33.8], [0.74, 1.83, 33.02], [2.65, 2.95, 31.44], [0.75, 1.84, 30.64], [0.77, 4.11, 29.92], [0.77, 1.86, 28.31], [0.81, 4.24, 27.61], [2.76, 3.22, 26.82], [2.64, 0.59, 43.83], [-1.16, 16.5, 43.1], [0.74, 15.34, 42.3], [-1.16, 16.51, 40.8], [0.74, 15.38, 40.01], [2.64, 0.67, 39.24], [0.74, 15.41, 37.69], [2.64, 0.7, 36.91], [-1.16, 16.54, 36.13], [2.64, 0.7, 34.57], [-1.16, 16.54, 33.8], [0.74, 15.41, 33.02], [-1.17, 16.57, 31.44], [0.72, 15.43, 30.67], [2.64, 0.7, 29.82], [0.66, 15.37, 28.37], [2.57, 0.71, 27.51], [-1.29, 16.42, 26.94], [-1.16, 14.17, 43.83], [0.74, 13.1, 43.1], [-1.16, 11.95, 42.3], [0.74, 13.11, 40.8], [-1.16, 11.99, 40.01], [-1.16, 14.26, 39.24], [-1.16, 12.02, 37.69], [-1.16, 14.28, 36.91], [0.74, 13.15, 36.13], [-1.16, 14.28, 34.57], [0.74, 13.15, 33.8], [-1.16, 12.01, 33.02], [0.73, 13.19, 31.48], [-1.17, 12.05, 30.72], [-1.2, 14.28, 29.9], [-1.16, 12.01, 28.39], [-1.21, 14.28, 27.6], [0.74, 13.07, 26.84], [0.74, 10.78, 43.83], [2.64, 9.7, 43.1], [0.74, 8.55, 42.3], [2.64, 9.72, 40.8], [0.74, 8.59, 40.01], [0.74, 10.86, 39.24], [0.74, 8.62, 37.69], [0.74, 10.88, 36.91], [2.64, 9.75, 36.13], [0.74, 10.89, 34.57], [2.64, 9.75, 33.8], [0.74, 8.62, 33.02], [2.64, 9.79, 31.47], [0.75, 8.66, 30.69], [0.74, 10.95, 29.94], [0.77, 8.8, 28.38], [0.76, 10.97, 27.63], [-1.1, 9.85, 26.68], [2.64, 7.38, 43.83], [0.74, 6.31, 43.1], [2.64, 5.16, 42.3], [0.74, 6.32, 40.8], [2.64, 5.2, 40.01], [2.64, 7.46, 39.24], [2.64, 5.23, 37.69], [2.64, 7.49, 36.91], [0.74, 6.35, 36.13], [2.64, 7.49, 34.57], [0.74, 6.36, 33.8], [2.64, 5.22, 33.02], [0.75, 6.38, 31.47], [2.66, 5.25, 30.7], [2.66, 7.55, 29.92], [2.68, 5.31, 28.43], [2.67, 7.54, 27.6], [0.76, 6.52, 27.03]], "largest_force_eV_per_A": 0.038}, "run_times": ["structure search with the learned potential PET-MAD and D3 (192 atoms): 467 s on 16 vCPUs (AMD EPYC).", "r²SCAN+rVV10 potentials and edges of a bulk crystal in our DFT code (34 atoms): 15 s on 16 vCPUs (AMD EPYC).", "HSE06 band edges of a bulk crystal in our DFT code (34 atoms): 14 s on 60 vCPUs (AMD EPYC).", "r²SCAN+rVV10 potentials and edges of a bulk crystal in our DFT code (3 atoms): 14 s on 16 vCPUs (AMD EPYC).", "HSE06 band edges of a bulk crystal in our DFT code (3 atoms): 74 s on 16 vCPUs (AMD EPYC).", "r²SCAN+rVV10 relaxation of a slab in our DFT code, 3 runs (90 to 192 atoms): 892 to 14,429 s each on 16 vCPUs (AMD EPYC, Intel Xeon).", "r²SCAN+rVV10 single point of a slab in our DFT code, 2 runs (90 to 192 atoms): 404 to 9,970 s each on 16 vCPUs (AMD EPYC).", "r²SCAN+rVV10 relaxation of a slab in our DFT code (102 atoms): 160 s on 16 vCPUs (AMD EPYC).", "r²SCAN+rVV10 single point of a slab in our DFT code (102 atoms): 60 s on 16 vCPUs (AMD EPYC)."]}